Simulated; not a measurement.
{"material": "P2₁/m HfS₃(001) on Fm-3m YN(100)", "family": "junctions of semiconductors and insulators", "design": {"substrate": "YN", "film": "HfS3", "fit": 1}, "method": "One abrupt interface between two stoichiometric slabs in vacuum, at 0 K, with the film strained to the substrate. Indices are on the axes of each space group's standard setting. Each crystal was relaxed beforehand in r²SCAN+rVV10 in VASP. The learned potential PET-MAD ranked its faces and endings, and with D3 chose the arrangement, and but for magnetic metals and some other magnets set the film's thinning and inner displacements and each slab's far face, which DFT holds as they are. r²SCAN+rVV10 in our DFT code (PAW, 480 eV, dipole correction) relaxed up to 6 Å on each side of the interface, and the same atoms of each slab alone, for up to three pairs of endings. The values are those of the pair with the highest work of separation less the cost of its two cuts, which is the potential's less what the bare slabs gain in DFT. Band edges are those of the unstrained bulk crystals in HSE06, plus any spin–orbit shift from r²SCAN in VASP, lined up by the atoms' potentials in each slab's middle, and followed to the interface along any field there.", "check_against_measurements": {"summary": "The valence offsets were compared with published measurements on 103 pairs, whatever face was measured, and the conduction offsets on 40, many of them derived from measured gaps. They were 0.91 and 0.93 eV off (root mean square). Half of the valence offsets were within 0.38 eV, but 19 missed by over 1 eV, and the worst by 3.9 eV. Sorted afterwards, those with a face that is said to be made neutral by a partly filled plane, or with a warning of a field, did no better than predicting no change, and those with a gap of over 6 eV were about 1.2 eV off. The work and the dipole are unchecked. About a fifth of the library was added after this comparison: most of its magnets, ordered alloys and semimetals, every crystal of over 24 atoms, and those with Pr, Nd or a noble gas.", "properties": {"valence offset": {"bar": "missed, with a mean error in a change of 0.92 eV, against a bar of 0.35 and 1.76 for predicting no change", "least_change_taken_as_resolved": "0.95 eV"}, "conduction offset": {"bar": "missed, with a mean error in a change of 0.70 eV, against a bar of 0.35 and 1.42 for predicting no change", "least_change_taken_as_resolved": "0.95 eV"}}}, "known_limit": "Our DFT code often warns that a k-mesh, which is shifted off Γ, lacks the crystal's symmetry. For 107 bulk crystals with that warning, the HSE06 gaps were within 0.1 eV of VASP's. Its effect on the slabs is untested.", "warnings": ["Nothing tests how far the two crystals would react in time, or whether this interface could be grown. Other faces, endings or oxygen contents can give very different values."], "caution": "Some of these results are doubtful; see the notes after them.", "substrate": {"formula": "YN", "space_group": "Fm-3m", "lattice_lengths_A": [4.887, 4.887, 4.887], "face": "(100)", "cells_in_the_ending": 1, "outer_planes_before_relaxing": "YN, YN at 2.4 Å", "on_the_relaxed_bare_face": "each element's outermost atom lies at a depth of 0.0 Å for Y and 0.0 Å for N", "hse06_gap_eV": 1.06, "r2scan_rvv10_gap_without_spin_orbit_coupling_eV": 0.55, "spin_orbit_coupling_included": true, "bare_ionisation_energy_eV": 3.98, "bare_electron_affinity_eV": 2.91}, "film": {"formula": "HfS3", "space_group": "P2_1/m", "lattice_lengths_A": [5.096, 3.591, 8.996], "face": "(001)", "cells_in_the_ending": 1, "outer_planes_before_relaxing": "S₂, Hf at 1.6 Å, S at 2.5 Å", "on_the_relaxed_bare_face": "each element's outermost atom lies at a depth of 0.0 Å for S and 1.6 Å for Hf", "note": "The lattice lengths are the unstrained crystal's, and the bare levels the strained film's.", "hse06_gap_eV": 1.94, "r2scan_rvv10_gap_without_spin_orbit_coupling_eV": 1.41, "spin_orbit_coupling_included": true, "bare_ionisation_energy_eV": 6.45, "bare_electron_affinity_eV": 4.51}, "fit": "2 cells of HfS₃(001) on 3 of YN(100), with [010] along [011], in 35.8 Å² and 108 atoms; the film is strained by +1.7% and −3.8% in the plane and +1.4% along its normal", "values": {"valence_offset_eV": -1.36, "conduction_offset_eV": -0.49, "work_of_separation_J_per_m2": 0.58, "shortest_distance_across_A": 3.1, "interface_dipole_eV": 1.11, "alignment": "staggered (type II), with the lower conduction edge in HfS₃ and the higher valence edge in YN"}, "standard_errors": {"valence_offset_eV": 0.2, "conduction_offset_eV": 0.2, "interface_dipole_eV": 0.2}, "definitions": {"valence_offset_eV": "The film's valence edge less the substrate's.", "conduction_offset_eV": "The film's conduction edge less the substrate's.", "work_of_separation_J_per_m2": "The energy to part the interface into two relaxed slabs, with the film still strained.", "shortest_distance_across_A": "The shortest distance between an atom of the substrate and one of the film.", "interface_dipole_eV": "How far joining raises the film's levels against the substrate's, from where a common vacuum level puts them.", "standard_errors": "Rough allowances for tied endings, a field in a slab, charge in r²SCAN's bands or a semimetal's gap on the k-mesh. They aren't statistical, and leave out the method's own error."}, "search": ["the learned potential PET-MAD, with D3's dispersion, relaxed 32 placings, and has a work of separation of 1.02 J/m² for this one", "YN ends, before relaxing and in one cell of its face, in YN, YN at 2.4 Å", "HfS₃ ends, before relaxing and in one cell of its face, in S₂, Hf at 1.6 Å, S at 2.5 Å"], "other_endings": [], "bonding": "shortest distance across 3.10 Å (S–Y, the film's atom first); contacts within 1.17 times their covalent radii and 0.7 Å of both atoms' shortest: S–Y 11.2 per nm² at 3.10–3.27 Å", "structure": {"cell_A": [[3.455, 0.0, 0.0], [0.0, 10.366, 0.0], [0.0, 0.0, 64.0]], "symbols": "Y N Y N Y N Y N Y N Y N Y N Y N Y N Y N Y N Y N Y N Y N Y N Y N Y N Y N Y N Y N Y N Y N Y N Y N Y N Y N Y N Y N Y N Y N S S Hf S S Hf S S S S Hf S S Hf S S S S Hf S S Hf S S S S Hf S S Hf S S S S Hf S S Hf S S S S Hf S S Hf S S", "substrate_atoms": 60, "positions_from_the_learned_potential_A": [[1.73, 1.73, 7.61], [3.45, 3.45, 7.65], [0.0, 0.0, 9.99], [1.72, 1.73, 9.97], [1.73, 1.73, 12.44], [3.46, -0.0, 12.44], [3.46, 3.46, 14.89], [1.73, 1.73, 14.89], [1.73, 1.73, 17.33], [-0.0, 3.46, 17.33], [0.0, 0.0, 19.77], [1.73, 1.73, 19.77], [1.73, 1.73, 22.22], [3.46, -0.0, 22.22], [0.0, 0.0, 24.66], [1.73, 1.73, 24.66], [1.73, 1.73, 27.14], [3.45, 3.46, 27.07], [0.0, 0.0, 29.61], [1.73, 1.73, 29.4], [1.73, 5.18, 7.61], [3.45, 6.91, 7.65], [0.0, 3.46, 9.99], [1.72, 5.18, 9.97], [1.73, 5.18, 12.44], [3.46, 3.46, 12.44], [3.46, 6.91, 14.89], [1.73, 5.18, 14.89], [1.73, 5.18, 17.33], [3.46, 6.91, 17.33], [-0.0, 3.46, 19.77], [1.73, 5.18, 19.77], [1.73, 5.18, 22.22], [3.46, 3.46, 22.22], [-0.0, 3.46, 24.66], [1.73, 5.18, 24.66], [1.73, 5.19, 27.15], [3.45, 6.91, 27.08], [0.0, 3.45, 29.62], [1.73, 5.18, 29.42], [1.73, 8.64, 7.61], [3.45, 10.36, 7.65], [0.0, 6.91, 9.99], [1.72, 8.64, 9.97], [1.73, 8.64, 12.44], [3.46, 6.91, 12.44], [3.46, 10.37, 14.89], [1.73, 8.64, 14.89], [1.73, 8.64, 17.33], [-0.0, 10.37, 17.33], [-0.0, 6.91, 19.77], [1.73, 8.64, 19.77], [1.73, 8.64, 22.22], [3.46, 6.91, 22.22], [-0.0, 6.91, 24.66], [1.73, 8.64, 24.66], [1.73, 8.63, 27.15], [3.45, 10.36, 27.07], [3.45, 6.91, 29.68], [1.73, 8.65, 29.42], [1.72, 7.73, 56.39], [1.73, 0.46, 56.39], [0.0, 1.5, 54.8], [0.0, 9.28, 53.94], [1.73, 1.5, 52.92], [1.73, 9.28, 52.06], [3.45, 10.32, 50.47], [0.01, 8.24, 50.46], [1.72, 1.35, 47.36], [1.74, 9.63, 47.36], [0.0, 0.31, 45.77], [0.0, 8.08, 44.9], [1.73, 0.3, 43.89], [1.73, 8.08, 43.02], [3.45, 9.12, 41.43], [0.01, 1.85, 41.42], [1.72, 0.15, 38.32], [1.74, 8.43, 38.32], [0.0, 9.47, 36.73], [0.0, 1.7, 35.81], [1.73, 9.47, 34.88], [1.73, 1.7, 33.89], [0.0, 8.11, 32.45], [0.0, 0.41, 32.46], [1.72, 2.55, 56.39], [1.73, 5.65, 56.39], [0.0, 6.69, 54.8], [0.0, 4.09, 53.94], [1.73, 6.68, 52.92], [1.73, 4.09, 52.06], [3.45, 5.13, 50.47], [0.01, 3.05, 50.46], [1.72, 6.53, 47.36], [1.74, 4.45, 47.36], [0.0, 5.49, 45.77], [0.0, 2.9, 44.9], [1.73, 5.49, 43.89], [1.73, 2.89, 43.02], [3.45, 3.94, 41.43], [0.01, 7.04, 41.42], [1.72, 5.33, 38.32], [1.74, 3.25, 38.32], [0.0, 4.29, 36.73], [0.0, 6.88, 35.84], [1.73, 4.3, 34.88], [1.73, 6.89, 33.94], [0.0, 2.98, 32.47], [3.45, 5.67, 32.45]], "relaxed_positions_A": [[1.73, 1.73, 7.61], [3.45, 3.45, 7.65], [0.0, 0.0, 9.99], [1.72, 1.73, 9.97], [1.73, 1.73, 12.44], [3.46, 0.0, 12.44], [3.46, 3.46, 14.89], [1.73, 1.73, 14.89], [1.73, 1.73, 17.33], [0.0, 3.46, 17.33], [0.0, 0.0, 19.77], [1.73, 1.73, 19.77], [1.73, 1.73, 22.22], [3.46, 0.0, 22.22], [0.0, 0.0, 24.66], [1.73, 1.73, 24.66], [1.73, 1.73, 27.11], [3.46, 3.46, 27.11], [0.0, -0.0, 29.52], [1.73, 1.73, 29.43], [1.73, 5.18, 7.61], [3.45, 6.91, 7.65], [0.0, 3.46, 9.99], [1.72, 5.18, 9.97], [1.73, 5.18, 12.44], [3.46, 3.46, 12.44], [3.46, 6.91, 14.89], [1.73, 5.18, 14.89], [1.73, 5.18, 17.33], [3.46, 6.91, 17.33], [0.0, 3.46, 19.77], [1.73, 5.18, 19.77], [1.73, 5.18, 22.22], [3.46, 3.46, 22.22], [0.0, 3.46, 24.66], [1.73, 5.18, 24.66], [1.73, 5.18, 27.11], [3.46, 6.91, 27.11], [-0.0, 3.46, 29.52], [1.73, 5.19, 29.42], [1.73, 8.64, 7.61], [3.45, 10.36, 7.65], [0.0, 6.91, 9.99], [1.72, 8.64, 9.97], [1.73, 8.64, 12.44], [3.46, 6.91, 12.44], [3.46, 10.37, 14.89], [1.73, 8.64, 14.89], [1.73, 8.64, 17.33], [0.0, 10.37, 17.33], [0.0, 6.91, 19.77], [1.73, 8.64, 19.77], [1.73, 8.64, 22.22], [3.46, 6.91, 22.22], [0.0, 6.91, 24.66], [1.73, 8.64, 24.66], [1.73, 8.64, 27.11], [3.46, 10.37, 27.11], [3.46, 6.91, 29.52], [1.73, 8.64, 29.42], [1.72, 7.72, 56.59], [1.73, 0.45, 56.59], [-0.0, 1.5, 54.99], [-0.0, 9.27, 54.13], [1.73, 1.49, 53.12], [1.73, 9.27, 52.26], [3.45, 10.31, 50.67], [0.0, 8.23, 50.66], [1.72, 1.34, 47.56], [1.73, 9.62, 47.56], [0.0, 0.3, 45.97], [0.0, 8.07, 45.1], [1.73, 0.3, 44.08], [1.73, 8.07, 43.22], [3.45, 9.11, 41.63], [0.0, 1.85, 41.62], [1.72, 0.14, 38.52], [1.73, 8.43, 38.52], [0.0, 9.46, 36.92], [0.0, 1.69, 36.05], [1.73, 9.47, 35.03], [1.73, 1.69, 34.18], [0.0, 7.92, 32.59], [0.0, 0.65, 32.56], [1.72, 2.54, 56.59], [1.73, 5.64, 56.59], [-0.0, 6.68, 54.99], [-0.0, 4.09, 54.13], [1.73, 6.68, 53.12], [1.73, 4.08, 52.26], [3.45, 5.13, 50.67], [0.0, 3.04, 50.66], [1.72, 6.53, 47.56], [1.73, 4.44, 47.56], [0.0, 5.48, 45.97], [0.0, 2.89, 45.1], [1.73, 5.48, 44.08], [1.73, 2.89, 43.22], [3.45, 3.93, 41.63], [0.0, 7.03, 41.62], [1.72, 5.33, 38.52], [1.73, 3.24, 38.52], [0.0, 4.28, 36.92], [0.0, 6.87, 36.07], [1.73, 4.28, 35.03], [1.73, 6.87, 34.2], [0.0, 2.73, 32.56], [3.46, 5.82, 32.6]], "largest_force_eV_per_A": 0.012}, "notes_on_the_results": {"warnings": ["In r²SCAN's narrower gaps the two crystals' bands overlap, so charge that passes between them may make the offsets too small."]}, "run_times": ["structure search with the learned potential PET-MAD and D3 (108 atoms): 144 s on 16 vCPUs (AMD EPYC).", "r²SCAN+rVV10 potentials and edges of a bulk crystal in our DFT code, 2 runs (2 to 8 atoms): 4 to 7 s each on 16 vCPUs (AMD EPYC, Intel Xeon).", "HSE06 band edges of a bulk crystal in our DFT code, 2 runs (2 to 8 atoms): 5 to 13 s each on 16 vCPUs (AMD EPYC, Intel Xeon).", "r²SCAN+rVV10 relaxation of a slab in our DFT code, 3 runs (48 to 108 atoms): 42 to 1,561 s each on 16 vCPUs (Intel Xeon).", "r²SCAN+rVV10 single point of a slab in our DFT code, 3 runs (48 to 108 atoms): 29 to 162 s each on 16 vCPUs (Intel Xeon)."]}